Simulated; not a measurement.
{"property": "cleavage with guests", "host": "Cu", "host_structure": "fcc", "plane": "(1 0 0)", "guest": "Ir on Cu sites", "coverage": "3.92 per nm², which is 1 in 4 of the plane's own cells", "series": ["The cleavage of fcc Cu on (1 0 0), with guests on Cu sites, 1 in 4 cells", "The cleavage of fcc Cu on (1 0 0), with Ir on Cu sites"], "definition": "The guests lie in an ordered sheet at the cut. The work of separation is the energy to part the crystal at a cut, per unit area, and so is the sum of the two new faces' energies. The rigid one moves the two sides apart with no atom relaxed, and the traction is its slope with the opening. The relaxed work's change for each guest is the guest's energy on the new face less that in the crystal, which is the segregation energy in Rice and Wang's theory of embrittlement. A negative one weakens the crystal. The number of guests is fixed, as in a fast fracture, and every cell is neutral. The relaxed work takes them from their lowest form in the crystal to their lowest on a face, and the rigid one parts the crystal as it has relaxed around them. The rigid values are those of one cut. The cut one layer further along, or one that leaves the guests on the other half, can be weaker. Other defects of the same atoms in the crystal, such as an interstitial guest beside a vacancy, weren't searched, and may be lower. The z axis is the plane's normal, so a slab's upper face is (1 0 0).", "method": "r²SCAN in VASP 6.6.1 (a patched build), on 32 sites that are 14.3 Å thick, in a cell of 5.05 × 5.05 Å, with about 12.5 Å of vacuum once they're apart. The learned potential PET-MAD ranked the plane's cuts, of which r²SCAN's lowest was taken, and searched the clean faces for a reconstruction in this cell. It then relaxed the guest from the faces' outermost Cu sites, and from each sort of Cu site in the crystal, in 22 relaxations. r²SCAN relaxed the lowest forms, and every value and structure here is DFT's. In the crystal the plane's lattice and the cell's lean were held, and its height relaxed on the coarser mesh, so the traction at no opening isn't quite zero. Moments were tried with the guest in the crystal and on a face. Proposed forms in which a layer peels off, or a whole dense plane of a clean face slides onto other sites, were left out, since in a metastable crystal they begin another phase. The slab's middle, with 8 of its atoms, was held as in the crystal. The rest was relaxed on 36 k-points, and the energy is on 121 k-points, with Methfessel–Paxton smearing of 0.3 eV and, where its faces differ, a dipole correction. A relaxation had that only if the slab has a gap and its two vacuum levels differ by over 1 eV. The closed cell has the same points in the plane, and its cut was opened by lengthening its third vector, with fewer points along that as it opens, which can move the curve's tail by up to 3% of the work. All values are from plane waves to 600 eV and the PAW datasets Cu_GW and Ir_sv_GW. Stresses were corrected for the basis's Pulay stress. The clean cells were run without spin. PBEsol, RPBE and r²SCAN+rVV10 repeated the key energies, and the traction at r²SCAN's peak, as single points on its structures, strained to their own lattices, but for r²SCAN+rVV10, which is on r²SCAN's. The other functionals had the starting moments of r²SCAN's magnetic states, and tried no others. Bader's charges are from critic2. Neighbours are listed out to 3.08 Å, or to 1.22 times the nearest one's distance if that is more, and gaps are those on the k-mesh. There is no spin–orbit coupling, zero-point motion or temperature.", "known_errors": "On the cases calculated so far, the main method missed its check against published measurements, most of them taken from abstracts or at second hand: against solutes' measured enthalpies of segregation to elements' surfaces, the sign was right in 63 of 69. The size was off by 85% (0.33 eV) at the median of 30, and typically 1.7 times the measured one, and the order was right in 87% of the pairs whose measurements differ by over 30%. In a few tests, a finer k-mesh, a thicker slab or single points in a second code, our DFT code, moved a guest's change in the relaxed work by about 0.01 eV, or under 1% of its cell's work. A harder search of 9 random cases moved none by over 0.01 eV. Those forms are included, but a face, or a guest on a site, may have a lower one too. The changes in the rigid work and the traction depend far more on the guest's form, and on how it lies to the cut: with N in AlN, two equally low forms give the first as 0.0 and −1.0 eV. ", "change_in_the_relaxed_work_eV_per_guest": {"r2SCAN": 0.61, "PBEsol": 0.64, "RPBE": 0.65, "r2SCAN+rVV10": 0.64}, "agreement_on_that_change": "The methods agree on the sign. They span 0.04 eV, or 6% of their mean size.", "change_in_the_relaxed_work_percent": {"r2SCAN": 10.9, "PBEsol": 11.1, "RPBE": 15.5, "r2SCAN+rVV10": 9.8}, "change_in_the_rigid_work_eV_per_guest": {"r2SCAN": 0.62, "PBEsol": 0.66, "RPBE": 0.68, "r2SCAN+rVV10": 0.66}, "change_in_the_peak_traction_percent": {"r2SCAN": 13.9, "PBEsol": 14.0, "RPBE": 17.7, "r2SCAN+rVV10": 13.7}, "agreement_on_the_traction's_change": "The methods agree on the sign. They span 4 percentage points, or 27% of their mean size.", "relaxed_work_of_separation_J_per_m2": {"with_guests": {"r2SCAN": 3.86, "PBEsol": 4.05, "RPBE": 2.87, "r2SCAN+rVV10": 4.47}, "clean": {"r2SCAN": 3.48, "PBEsol": 3.64, "RPBE": 2.49, "r2SCAN+rVV10": 4.07}}, "peak_traction_GPa": {"with_guests": {"r2SCAN": 26.8, "PBEsol": 28.4, "RPBE": 21.5, "r2SCAN+rVV10": 28.7}, "clean": {"r2SCAN": 23.5, "PBEsol": 24.9, "RPBE": 18.2, "r2SCAN+rVV10": 25.2}}, "cut": {"bonds_broken_in_the_cell": "16 Cu–Cu of 2.53 Å", "outermost_atoms": "4 Cu on both faces", "gap_between_its_atomic_planes_ang": 1.79}, "perfect_crystal_r2SCAN": {"space_group": "Fm-3m (225)", "conventional_cell_to_which_the_indices_refer": {"a_ang": 3.573}, "atoms": [{"element": "Cu", "neighbours_ang": "12 Cu at 2.527", "bader_charge_e": 0.0}]}, "guest_in_the_crystal_r2SCAN": {"distance_from_the_cut's_middle_ang": 0.92, "neighbours_ang": "4 Cu at 2.527, 8 Cu at 2.575", "bader_charge_e": -0.67, "expansion_along_the_normal_on_the_coarser_mesh_ang": 0.13, "that_on_the_finer_mesh_estimated_from_its_remaining_stress_ang": 0.1, "starts_on_the_coarser_mesh": [{"start": "one of the search's", "ended": "as the one given"}], "structure": {"cell_ang": [[5.053, 0.0, 0.0], [0.0, 5.053, 0.0], [0.0, 0.0, 14.428]], "atoms_ang": ["Cu 1.273 1.273 0.939", "Cu 2.527 2.527 2.731", "Cu 3.790 3.790 4.522", "Cu 5.053 5.053 6.312", "Cu 6.317 6.317 8.102", "Cu 7.580 7.580 9.893", "Cu 8.834 8.834 11.685", "Cu 1.273 3.780 0.939", "Cu 2.527 5.053 2.732", "Cu 3.790 6.317 4.522", "Cu 5.053 7.580 6.312", "Cu 6.317 8.844 8.102", "Cu 7.580 10.107 9.892", "Cu 8.834 11.380 11.685", "Cu 10.107 12.634 13.526", "Cu 3.780 1.273 0.939", "Cu 5.053 2.527 2.732", "Cu 6.317 3.790 4.522", "Cu 7.580 5.053 6.312", "Cu 8.844 6.317 8.102", "Cu 10.107 7.580 9.892", "Cu 11.380 8.834 11.685", "Cu 12.634 10.107 13.526", "Cu 3.780 3.780 0.939", "Cu 5.053 5.053 2.732", "Cu 6.317 6.317 4.522", "Cu 7.580 7.580 6.312", "Cu 8.844 8.844 8.102", "Cu 10.107 10.107 9.892", "Cu 11.380 11.380 11.685", "Cu 12.634 12.634 13.526", "Ir 10.107 10.107 13.526"]}}, "guest_on_a_face_r2SCAN": {"face": "upper", "height_over_the_host's_outermost_atom_ang": -0.02, "neighbours_ang": "6 Cu at 2.526, 2 Cu at 2.540", "bader_charge_e": -0.61, "work_function_eV": {"upper_face": 5.02, "lower_face": 4.56}, "starts_on_the_coarser_mesh": [{"start": "one of the search's", "ended": "as the one given"}], "structure": {"cell_ang": [[5.053, 0.0, 0.0], [0.0, 5.053, 0.0], [0.0, 0.0, 25.0]], "atoms_ang": ["Cu 1.263 1.263 6.288", "Cu 2.527 2.527 8.021", "Cu 3.790 3.790 9.820", "Cu 5.053 5.053 11.610", "Cu 6.317 6.317 13.397", "Cu 7.580 7.579 15.193", "Cu 8.835 8.835 16.979", "Cu 1.263 3.790 6.288", "Cu 2.527 5.053 8.022", "Cu 3.790 6.317 9.820", "Cu 5.053 7.580 11.610", "Cu 6.317 8.844 13.397", "Cu 7.580 10.107 15.183", "Cu 8.836 11.377 16.987", "Cu 10.107 12.612 18.779", "Cu 3.790 1.263 6.288", "Cu 5.053 2.527 8.022", "Cu 6.317 3.790 9.820", "Cu 7.580 5.053 11.610", "Cu 8.843 6.317 13.397", "Cu 10.107 7.579 15.183", "Cu 11.379 8.835 16.979", "Cu 12.633 10.138 18.783", "Cu 3.790 3.790 6.288", "Cu 5.053 5.053 8.022", "Cu 6.317 6.317 9.820", "Cu 7.580 7.580 11.610", "Cu 8.843 8.844 13.397", "Cu 10.107 10.108 15.181", "Cu 11.378 11.377 16.987", "Cu 12.633 12.665 18.765", "Ir 10.107 10.085 18.765"]}}, "clean_slab_r2SCAN": {"work_function_eV": 4.56, "largest_move_from_the_crystal's_sites_ang": 0.03}, "rigid_opening_with_guests_r2SCAN": {"columns": ["opening_ang", "energy_J_per_m2", "traction_GPa"], "rows": ["0 | 0.0 | 0.96", "0.25 | 0.308 | 20.6", "0.45 | 0.786 | 26.2", "0.56 | 1.078 | 26.8", "0.65 | 1.318 | 26.4", "0.9 | 1.941 | 22.7", "1.4 | 2.856 | 13.8", "2.2 | 3.551 | 5.05", "apart | 3.9 | –"]}, "rigid_opening_clean_r2SCAN": {"columns": ["opening_ang", "energy_J_per_m2", "traction_GPa"], "rows": ["0 | 0.0 | 0.1", "0.25 | 0.249 | 17.7", "0.45 | 0.664 | 22.7", "0.58 | 0.967 | 23.5", "0.65 | 1.13 | 23.3", "0.9 | 1.684 | 20.7", "1.4 | 2.515 | 12.8", "2.2 | 3.167 | 4.8", "apart | 3.513 | –"]}, "run_times": ["r²SCAN relaxation of the crystal, in VASP (1 atoms): 227 s on 16 vCPUs (AMD EPYC).", "a search of cuts and their faces on the learned potential PET-MAD (8 atoms): 60 s on 16 vCPUs (AMD EPYC).", "r²SCAN relaxation of a slab, in VASP (8 atoms): 139 s on 16 vCPUs (AMD EPYC).", "r²SCAN relaxation of a slab, from a shake, in VASP (8 atoms): 301 s on 16 vCPUs (AMD EPYC).", "a search of faces in a wider cell on the learned potential PET-MAD (32 atoms): 388 s on 16 vCPUs (AMD EPYC).", "r²SCAN relaxation of a slab, in VASP, 2 runs (32 atoms): 767 to 799 s each on 32 vCPUs (AMD EPYC).", "r²SCAN relaxation of a slab, from a shake, in VASP (32 atoms): 2,096 s on 32 vCPUs (AMD EPYC).", "a search of a guest's sites on the learned potential PET-MAD (32 atoms): 104 s on 16 vCPUs (AMD EPYC).", "r²SCAN single point of the closed cell, in VASP, 3 runs (32 atoms): 611 to 689 s each on 32 vCPUs (AMD EPYC, Intel Xeon).", "r²SCAN single point of a slab, in VASP, 4 runs (32 atoms): 613 to 2,051 s each on 32 vCPUs (AMD EPYC, Intel Xeon).", "r²SCAN single point of a partly opened cut, in VASP, 14 runs (32 atoms): 439 to 800 s each on 32 vCPUs (AMD EPYC, Intel Xeon).", "PBEsol relaxation of the crystal, in VASP (1 atoms): 38 s on 16 vCPUs (AMD EPYC).", "PBEsol single point of the closed cell, in VASP, 2 runs (32 atoms): 482 to 1,068 s each on 32 vCPUs (AMD EPYC).", "PBEsol single point of a slab, in VASP, 4 runs (32 atoms): 492 to 1,716 s each on 32 vCPUs (AMD EPYC).", "PBEsol single point of a partly opened cut, in VASP, 2 runs (32 atoms): 417 to 432 s each on 32 vCPUs (AMD EPYC, Intel Xeon).", "RPBE relaxation of the crystal, in VASP (1 atoms): 43 s on 16 vCPUs (AMD EPYC).", "RPBE single point of the closed cell, in VASP, 2 runs (32 atoms): 410 to 856 s each on 32 vCPUs (AMD EPYC).", "RPBE single point of a slab, in VASP, 4 runs (32 atoms): 596 to 1,657 s each on 32 vCPUs (AMD EPYC).", "RPBE single point of a partly opened cut, in VASP, 2 runs (32 atoms): 307 to 816 s each on 32 vCPUs (AMD EPYC, Intel Xeon).", "r²SCAN+rVV10 single point of the closed cell, in VASP, 2 runs (32 atoms): 829 to 1,063 s each on 32 vCPUs (AMD EPYC).", "r²SCAN+rVV10 single point of a slab, in VASP, 4 runs (32 atoms): 957 to 1,228 s each on 32 vCPUs (AMD EPYC, Intel Xeon).", "r²SCAN+rVV10 single point of a partly opened cut, in VASP, 2 runs (32 atoms): 628 to 972 s each on 32 vCPUs (AMD EPYC, Intel Xeon).", "r²SCAN trial of moments, in VASP, 2 runs (32 atoms): 784 to 1,699 s each on 32 vCPUs (AMD EPYC).", "r²SCAN relaxation of the crystal with its guest, in VASP (32 atoms): 722 s on 32 vCPUs (Intel Xeon)."]}